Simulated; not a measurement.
{"series": "Pairs of Be on a site of Al with a defect on a site of Al in wurtzite AlN, at the charge -1", "what_changes": "the partner", "about": "These values are gathered from the members' own records, and the series may have further members that aren't given here. A pair of members is compared in the methods that have both. The methods disagree on it if two put it in opposite orders, each by more than any stated margin, and it's otherwise too close to tell if one is within that margin. Signs are counted likewise. A percentage is null where the mean size is within the margin. Agreement between methods doesn't show that they're right.", "quantities": [{"quantity": "the relaxation volume with the Fermi level tied to the valence band's edge, in Å³", "methods_and_checks": ["Plane-wave PAW DFT, from supercells' stresses, with each method on its own lattice. Against measurements, and as a share of their mean size, HSE06 missed the volumes of 12 dopants in Si, Ge, GaAs and diamond by 20% on average, the pressure shifts of 16 levels in Si, Ge, GaAs and InP by 19%, and the traceless dipoles of 6 defects in Si and diamond by 26%, with every clear sign right. Most of those levels' shifts are largely the band's own. No other host was checked, and so no oxide or nitride."], "members": [{"member": "B on a site of Al", "HSE06": -13.9, "DD-r²SCAN": -13.5, "r²SCAN": -13.7}, {"member": "Be on a site of Al", "HSE06": -6.0, "DD-r²SCAN": -5.6, "r²SCAN": -6.1}, {"member": "Ca on a site of Al", "HSE06": 7.3, "DD-r²SCAN": 7.5, "r²SCAN": 7.3}, {"member": "Hf on a site of Al", "HSE06": 4.9, "DD-r²SCAN": 5.1, "r²SCAN": 4.9}, {"member": "Li on a site of Al", "HSE06": -0.1, "DD-r²SCAN": 0.1, "r²SCAN": -0.6}, {"member": "Mg on a site of Al", "HSE06": 0.9, "DD-r²SCAN": 1.2, "r²SCAN": 0.7}, {"member": "Ti on a site of Al", "HSE06": 0.4, "DD-r²SCAN": 0.8, "r²SCAN": 0.3}, {"member": "Y on a site of Al", "HSE06": 8.5, "DD-r²SCAN": 8.8, "r²SCAN": 8.7}, {"member": "Zn on a site of Al", "HSE06": 0.0, "DD-r²SCAN": 0.2, "r²SCAN": -0.7}, {"member": "Zr on a site of Al", "HSE06": 5.2, "DD-r²SCAN": 5.7, "r²SCAN": 5.5}, {"member": "a vacancy of Al", "HSE06": 0.0, "DD-r²SCAN": 0.2, "r²SCAN": -0.4}], "agreement": {"margin": 0.7, "all methods": {"on_each_member's_sign": {"agree": 6, "disagree": 0, "too_close_to_tell": 5}, "on_each_pair's_order": {"agree": 47, "disagree": 0, "too_close_to_tell": 8}}, "DD-r²SCAN against HSE06": {"on_each_member's_sign": {"agree": 7, "disagree": 0, "too_close_to_tell": 4}, "on_each_pair's_order": {"agree": 47, "disagree": 0, "too_close_to_tell": 8}, "mean_difference": 0.3, "mean_absolute_difference_as_percent_of_the_mean_size": 7.0, "mean_absolute_difference_in_changes_between_members_as_percent_of_their_mean_size": 1.8}, "r²SCAN against HSE06": {"on_each_member's_sign": {"agree": 6, "disagree": 0, "too_close_to_tell": 5}, "on_each_pair's_order": {"agree": 47, "disagree": 0, "too_close_to_tell": 8}, "mean_difference": -0.118, "mean_absolute_difference_as_percent_of_the_mean_size": 5.7, "mean_absolute_difference_in_changes_between_members_as_percent_of_their_mean_size": 5.3}}}]}